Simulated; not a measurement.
{"property": "wetting of a surface by a metal: the energies of its first pseudomorphic layers", "metal": "Mo", "substrate": "Ta(110)", "series": ["Whole layers on Ta(110), by the metal", "Whole layers of Mo, by the substrate"], "slab": "The slab was cut from the bulk crystal, and its lowest 2 atoms are held. Its cell has 8 atoms.", "method": "Plane-wave PAW DFT, with a dipole correction, a 17×15 k-mesh and 0.15 eV of Gaussian smearing, from which the energies are extrapolated to none. r²SCAN+rVV10 (cutoff 450 eV) chose the structures. PBEsol (420 eV), rev-vdW-DF2 (420 eV) and RPBE (420 eV) relaxed those again wherever they give a value, with no wider search. Each of these has its own lattice constant. In the DFT code each final energy had a search for lower electronic states with collinear spins, which doesn't try every magnetic order. There is no spin–orbit, zero-point or thermal term, and no vibrations were calculated. The free atom is in each method's lowest state, which needn't be the real atom's.", "search": "Each layer has one atom in the face's smallest cell. It was relaxed from each deep hollow of the best stack so far. Each method then relaxed the best again from a shifted start with no symmetry, while the other places may be saddles. The buried layer began as the first, with its atom and the substrate's top one swapped. The face's smallest cell allows nothing with a longer period, such as a slightly denser or looser layer, a dislocation, a ripple, or an alloy or antiferromagnetic order within a layer, any of which could lie lower. The clean face is unreconstructed too, which favours wetting where the real one reconstructs.", "definitions": "A layer's energy is the best stack's with it less the best without it, for each atom, over the unstrained bulk metal. If the first is negative, a whole layer is lower than large islands on this bare surface, so the metal wets it in equilibrium. If it's positive, this pseudomorphic layer alone doesn't wet.", "known_errors": "This method missed our own mark against measurements. In r²SCAN+rVV10 the first layer's sign gave the observed growth in 29 of 35 pairs, and wrongly said 'wets' in 1 and 'does not wet' in 5, while guessing that metals alone are wetted gets 29. Most of the latter misses are cobalt's. Real growth needn't be in equilibrium, and no nitride or carbide was among those pairs. On twelve of their own faces, metals' layers, which should be zero, were within 0.04 eV of it (about 1% of their cohesive energies). The smallest cell can hold a layer that isn't stable. Growing a stack layer by layer can miss a lower one. ", "layers'_energies_over_the_bulk_metal_eV": {"layer 1": {"r²SCAN+rVV10": 0.08, "PBEsol": 0.11, "rev-vdW-DF2": 0.1, "RPBE": 0.06}, "layer 2": {"r²SCAN+rVV10": 0.08, "PBEsol": 0.07, "rev-vdW-DF2": 0.08, "RPBE": 0.08}, "layer 3": {"r²SCAN+rVV10": 0.08, "PBEsol": 0.08, "rev-vdW-DF2": 0.08, "RPBE": 0.09}}, "agreement_on_the_sign": {"layer 1": "all 4 methods agree", "layer 2": "all 4 methods agree", "layer 3": "all 4 methods agree"}, "first_layer's_change_of_the_surface_energy_J_per_m2": {"r²SCAN+rVV10": 0.17, "PBEsol": 0.23, "rev-vdW-DF2": 0.21, "RPBE": 0.12}, "first_layer's_binding_against_free_atoms_eV": {"r²SCAN+rVV10": 5.9, "PBEsol": 7.01, "rev-vdW-DF2": 6.66, "RPBE": 5.59}, "first_layer_buried_under_the_substrate's_top_layer_over_lying_on_it_eV": {"r²SCAN+rVV10": -0.2, "PBEsol": -0.21, "rev-vdW-DF2": -0.2, "RPBE": -0.16}, "free_atom's_unpaired_electrons": {"r²SCAN+rVV10": 6.0, "PBEsol": 6.0, "rev-vdW-DF2": 6.0, "RPBE": 6.0}, "bulk_metal_cohesive_energy_eV": {"r²SCAN+rVV10": 5.99, "PBEsol": 7.12, "rev-vdW-DF2": 6.76, "RPBE": 5.65}, "in_r²SCAN+rVV10": {"surface_cell_ang": [[2.853, 0.0], [1.902, 2.69]], "bulk_metal": "bcc, with a = 3.143 Å", "principal_strains_of_the_layers_percent": {"against its own bcc (110)": [4.8, 4.8]}, "clean_slab": {"work_function_eV": 4.94}, "with 1 layer": {"neighbours_beneath_from_the_first_layer_up": ["2 Ta at 2.64 Å, and straight above Ta at a depth of 4.42 Å"], "bader_charges_from_the_first_layer_up_e": [-0.3], "Hirshfeld_moments_from_the_first_layer_up_muB": [0.0], "top_layer's_d_band_centre_within_-10_to_8_eV_of_the_Fermi_level_eV": 0.21, "work_function_eV": 4.53, "atoms_ang": ["Ta 0.000 0.000 2.000", "Ta 0.951 1.345 4.329", "Ta -0.001 0.000 6.641", "Ta 0.950 1.344 8.973", "Ta -0.002 -0.001 11.306", "Ta 0.948 1.344 13.642", "Ta -0.004 -0.001 15.952", "Ta 0.946 1.344 18.308", "Mo 1.896 2.689 20.374"]}, "with 2 layers": {"neighbours_beneath_from_the_first_layer_up": ["1 Ta at 2.77 Å, 1 Ta at 2.78 Å and 2 Ta at 3.23 Å, and straight above Ta at a depth of 4.55 Å", "2 Mo at 2.58 Å, and straight above Ta at a depth of 4.22 Å"], "bader_charges_from_the_first_layer_up_e": [-0.11, -0.08], "Hirshfeld_moments_from_the_first_layer_up_muB": [0.0, 0.0], "top_layer's_d_band_centre_within_-10_to_8_eV_of_the_Fermi_level_eV": -0.02, "work_function_eV": 4.54, "atoms_ang": ["Ta 0.000 0.000 2.000", "Ta 0.951 1.345 4.329", "Ta 0.000 0.000 6.641", "Ta 0.950 1.344 8.978", "Ta -0.002 -0.001 11.300", "Ta 0.948 1.344 13.639", "Ta -0.004 -0.001 15.968", "Ta 0.946 1.344 18.280", "Mo 1.895 2.688 20.513", "Mo 2.845 4.033 22.499"]}, "with 3 layers": {"neighbours_beneath_from_the_first_layer_up": ["2 Ta at 2.75 Å and 2 Ta at 3.20 Å, and straight above Ta at a depth of 4.53 Å", "2 Mo at 2.70 Å, and straight above Ta at a depth of 4.34 Å", "2 Mo at 2.59 Å, and straight above Mo at a depth of 4.14 Å"], "bader_charges_from_the_first_layer_up_e": [-0.18, 0.06, -0.07], "Hirshfeld_moments_from_the_first_layer_up_muB": [0.0, 0.0, 0.0], "top_layer's_d_band_centre_within_-10_to_8_eV_of_the_Fermi_level_eV": -0.09, "work_function_eV": 4.5, "atoms_ang": ["Ta 0.000 0.000 2.000", "Ta 0.951 1.345 4.329", "Ta 0.000 0.000 6.643", "Ta 0.952 1.344 8.974", "Ta 0.002 -0.002 11.304", "Ta 0.953 1.342 13.638", "Ta 0.002 -0.003 15.966", "Ta 0.953 1.342 18.298", "Mo 1.904 2.687 20.494", "Mo 2.854 4.031 22.633", "Mo 3.805 5.376 24.634"]}, "with the buried layer": {"top_atoms_ang": ["Ta 0.950 1.345 13.640", "Ta -0.001 0.001 15.957", "Mo 0.950 1.346 18.155", "Ta 1.901 2.690 20.259"]}}, "run_times": ["r²SCAN+rVV10 relaxation of a bulk metal in the DFT code, 2 runs (1 atoms): 9 to 12 s each on 8 vCPUs (AMD EPYC).", "r²SCAN+rVV10 relaxation of a clean slab (8 atoms): 150 s on 16 vCPUs (AMD EPYC).", "r²SCAN+rVV10 relaxation of whole layers, with the search for lower states, in the DFT code, 8 runs (9 to 11 atoms): 291 to 574 s each on 8 vCPUs (AMD EPYC).", "r²SCAN+rVV10 relaxation of whole layers from a shifted start, with no symmetry, in the DFT code, 4 runs (9 to 11 atoms): 48 to 101 s each on 8 vCPUs (AMD EPYC, Intel Xeon).", "PBEsol relaxation of a bulk metal in the DFT code, 2 runs (1 atoms): 7 to 8 s each on 8 vCPUs (AMD EPYC).", "PBEsol relaxation of a clean slab (8 atoms): 16 s on 16 vCPUs (AMD EPYC).", "PBEsol relaxation of whole layers, with the search for lower states, in the DFT code, 4 runs (9 to 11 atoms): 98 to 164 s each on 8 vCPUs (AMD EPYC).", "PBEsol relaxation of whole layers from a shifted start, with no symmetry, in the DFT code, 4 runs (9 to 11 atoms): 55 to 93 s each on 8 vCPUs (AMD EPYC).", "rev-vdW-DF2 relaxation of a bulk metal in the DFT code, 2 runs (1 atoms): 7 to 11 s each on 8 vCPUs (AMD EPYC).", "rev-vdW-DF2 relaxation of a clean slab (8 atoms): 24 s on 16 vCPUs (AMD EPYC).", "rev-vdW-DF2 relaxation of whole layers, with the search for lower states, in the DFT code, 4 runs (9 to 11 atoms): 104 to 140 s each on 8 vCPUs (AMD EPYC).", "rev-vdW-DF2 relaxation of whole layers from a shifted start, with no symmetry, in the DFT code, 4 runs (9 to 11 atoms): 49 to 65 s each on 8 vCPUs (AMD EPYC).", "RPBE relaxation of a bulk metal in the DFT code, 2 runs (1 atoms): 7 to 9 s each on 8 vCPUs (AMD EPYC).", "RPBE relaxation of a clean slab (8 atoms): 25 s on 16 vCPUs (AMD EPYC).", "RPBE relaxation of whole layers, with the search for lower states, in the DFT code, 4 runs (9 to 11 atoms): 120 to 175 s each on 8 vCPUs (AMD EPYC).", "RPBE relaxation of whole layers from a shifted start, with no symmetry, in the DFT code, 4 runs (9 to 11 atoms): 40 to 67 s each on 8 vCPUs (AMD EPYC).", "r²SCAN+rVV10 single point of a clean slab, with the search for lower states, in the DFT code (8 atoms): 138 s on 16 vCPUs (AMD EPYC).", "r²SCAN+rVV10 states of a free atom in the DFT code (1 atoms): 25 s on 8 vCPUs (AMD EPYC).", "PBEsol single point of a clean slab, with the search for lower states, in the DFT code (8 atoms): 59 s on 16 vCPUs (AMD EPYC).", "PBEsol states of a free atom in the DFT code (1 atoms): 10 s on 8 vCPUs (AMD EPYC).", "rev-vdW-DF2 single point of a clean slab, with the search for lower states, in the DFT code (8 atoms): 64 s on 16 vCPUs (AMD EPYC).", "rev-vdW-DF2 states of a free atom in the DFT code (1 atoms): 18 s on 8 vCPUs (AMD EPYC).", "RPBE single point of a clean slab, with the search for lower states, in the DFT code (8 atoms): 56 s on 16 vCPUs (AMD EPYC).", "RPBE states of a free atom in the DFT code (1 atoms): 9 s on 8 vCPUs (AMD EPYC)."]}